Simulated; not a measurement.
{"material": "R-3m GeSb₂Te₄(0001) on I222 Ag₂BaSnSe₄(010)", "family": "junctions of semiconductors and insulators", "design": {"substrate": "Ag2BaSnSe4", "film": "GeSb2Te4", "fit": 1}, "method": "One abrupt interface between two stoichiometric slabs in vacuum, at 0 K, with the film strained to the substrate. Indices are on the axes of each space group's standard setting. Each crystal was relaxed beforehand in r²SCAN+rVV10 in VASP. The learned potential PET-MAD ranked its faces and endings, and with D3 chose the arrangement, and but for magnetic metals and some other magnets set the film's thinning and inner displacements and each slab's far face, which DFT holds as they are. r²SCAN+rVV10 in our DFT code (PAW, 480 eV, dipole correction) relaxed up to 6 Å on each side of the interface, and the same atoms of each slab alone, for up to three pairs of endings. The values are those of the pair with the highest work of separation less the cost of its two cuts, which is the potential's less what the bare slabs gain in DFT. Band edges are those of the unstrained bulk crystals in HSE06, plus any spin–orbit shift, lined up by the atoms' potentials in each slab's middle, and followed to the interface along any field there. The spin–orbit shifts of GeSb₂Te₄ are HSE06's own, on that build. They're how far the whole zone's edges move, against the mean potential, when the coupling is turned on. The spin–orbit shifts of Ag₂BaSnSe₄ are from r²SCAN in VASP.", "check_against_measurements": {"summary": "The valence offsets were compared with published measurements on 103 pairs, whatever face was measured, and the conduction offsets on 40, many of them derived from measured gaps. They were 0.91 and 0.93 eV off (root mean square). Half of the valence offsets were within 0.38 eV, but 19 missed by over 1 eV, and the worst by 3.9 eV. Sorted afterwards, those with a face that is said to be made neutral by a partly filled plane, or with a warning of a field, did no better than predicting no change, and those with a gap of over 6 eV were about 1.2 eV off. The work and the dipole are unchecked. About a fifth of the library was added after this comparison: most of its magnets, ordered alloys and semimetals, every crystal of over 24 atoms, and those with Pr, Nd or a noble gas.", "properties": {"valence offset": {"bar": "missed, with a mean error in a change of 0.92 eV, against a bar of 0.35 and 1.76 for predicting no change", "least_change_taken_as_resolved": "0.95 eV"}, "conduction offset": {"bar": "missed, with a mean error in a change of 0.70 eV, against a bar of 0.35 and 1.42 for predicting no change", "least_change_taken_as_resolved": "0.95 eV"}}}, "known_limit": "Our DFT code often warns that a k-mesh, which is shifted off Γ, lacks the crystal's symmetry. For 107 bulk crystals with that warning, the HSE06 gaps were within 0.1 eV of VASP's. Its effect on the slabs is untested.", "warnings": ["GeSb₂Te₄ is a small ordered cell, which stands for a crystal whose mixed atoms are usually disordered. Its gap and band edges may differ from a random one's by a few tenths of an eV.", "Nothing tests how far the two crystals would react in time, or whether this interface could be grown. Other faces, endings or oxygen contents can give very different values."], "caution": "Some of these results are doubtful; see the notes after them.", "substrate": {"formula": "Ag2BaSnSe4", "space_group": "I222", "lattice_lengths_A": [7.139, 7.479, 8.349], "face": "(010)", "cells_in_the_ending": 1, "outer_planes_before_relaxing": "Se₂, Ag₂BaSn at 1.5 Å, Se₂ at 3.0 Å", "on_the_relaxed_bare_face": "each element's outermost atom lies at a depth of 0.0 Å for Se, 1.4 Å for Sn, 1.6 Å for Ag and 1.7 Å for Ba", "hse06_gap_eV": 0.87, "r2scan_rvv10_gap_without_spin_orbit_coupling_eV": 0.39, "spin_orbit_coupling_included": true, "bare_ionisation_energy_eV": 5.07, "bare_electron_affinity_eV": 4.19}, "film": {"formula": "GeSb2Te4", "space_group": "R-3m", "lattice_lengths_A": [4.26, 4.26, 41.25], "face": "(0001)", "cells_in_the_ending": 1, "outer_planes_before_relaxing": "Te, Sb at 1.7 Å", "on_the_relaxed_bare_face": "each element's outermost atom lies at a depth of 0.0 Å for Te, 1.7 Å for Sb and 5.5 Å for Ge", "note": "The lattice lengths are the unstrained crystal's, and the bare levels the strained film's.", "hse06_gap_eV": 0.12, "r2scan_rvv10_gap_without_spin_orbit_coupling_eV": 0.31, "spin_orbit_coupling_included": true, "bare_ionisation_energy_eV": 4.49, "bare_electron_affinity_eV": 4.36}, "fit": "4 cells of GeSb₂Te₄(0001) on 1 of Ag₂BaSnSe₄(010), with [10-10] along [100], in 59.6 Å² and 104 atoms; the film is strained by −2.0% and −3.2% in the plane and +2.8% along its normal", "values": {"valence_offset_eV": 0.41, "conduction_offset_eV": -0.34, "work_of_separation_J_per_m2": 0.24, "shortest_distance_across_A": 3.55, "interface_dipole_eV": -0.17, "alignment": "straddling (type I), with the lower conduction edge in GeSb₂Te₄ and the higher valence edge in GeSb₂Te₄"}, "standard_errors": {}, "definitions": {"valence_offset_eV": "The film's valence edge less the substrate's.", "conduction_offset_eV": "The film's conduction edge less the substrate's.", "work_of_separation_J_per_m2": "The energy to part the interface into two relaxed slabs, with the film still strained.", "shortest_distance_across_A": "The shortest distance between an atom of the substrate and one of the film.", "interface_dipole_eV": "How far joining raises the film's levels against the substrate's, from where a common vacuum level puts them."}, "search": ["the learned potential PET-MAD, with D3's dispersion, relaxed 32 placings, and has a work of separation of 0.23 J/m² for this one", "Ag₂BaSnSe₄ ends, before relaxing and in one cell of its face, in Se₂, Ag₂BaSn at 1.5 Å, Se₂ at 3.0 Å", "GeSb₂Te₄ ends, before relaxing and in one cell of its face, in Te, Sb at 1.7 Å"], "other_endings": [], "bonding": "shortest distance across 3.55 Å (Te–Se, the film's atom first); contacts within 1.17 times their covalent radii and 0.7 Å of both atoms' shortest: none", "structure": {"cell_A": [[7.139, 0.0, 0.0], [0.0, 8.349, 0.0], [0.0, 0.0, 64.0]], "symbols": "Se Se Ag Ag Ba Sn Se Se Se Se Ag Ag Ba Sn Se Se Se Se Ag Ag Ba Sn Se Se Se Se Ag Ag Ba Sn Se Se Se Se Ag Ag Ba Sn Se Se Se Se Ag Ag Ba Sn Se Se Te Sb Te Ge Te Sb Te Te Sb Te Ge Te Sb Te Te Sb Te Ge Te Sb Te Te Sb Te Ge Te Sb Te Te Sb Te Ge Te Sb Te Te Sb Te Ge Te Sb Te Te Sb Te Ge Te Sb Te Te Sb Te Ge Te Sb Te", "substrate_atoms": 48, "positions_from_the_learned_potential_A": [[1.4, 6.73, 7.12], [5.75, 1.61, 7.11], [3.74, 1.45, 8.65], [3.41, 6.89, 8.65], [0.0, 4.17, 8.76], [0.0, 0.0, 8.48], [5.6, 6.92, 9.98], [1.55, 1.43, 9.97], [5.04, 2.71, 10.93], [2.1, 5.64, 10.93], [0.0, 5.67, 12.39], [0.0, 2.68, 12.39], [3.57, 0.0, 12.39], [3.57, 4.17, 12.39], [2.1, 2.72, 13.87], [5.03, 5.63, 13.87], [1.46, 6.9, 14.65], [5.67, 1.45, 14.65], [3.57, 1.49, 16.13], [3.57, 6.86, 16.13], [0.0, 4.17, 16.13], [0.0, 0.0, 16.13], [5.67, 6.9, 17.61], [1.46, 1.45, 17.61], [5.03, 2.72, 18.39], [2.1, 5.63, 18.39], [0.0, 5.67, 19.87], [0.0, 2.68, 19.87], [3.57, 0.0, 19.87], [3.57, 4.17, 19.87], [2.1, 2.72, 21.35], [5.03, 5.63, 21.35], [1.46, 6.9, 22.13], [5.67, 1.45, 22.13], [3.59, 1.5, 23.61], [3.56, 6.85, 23.6], [7.14, 4.18, 23.6], [0.0, 0.0, 23.6], [5.66, 6.9, 25.07], [1.48, 1.46, 25.07], [5.11, 2.71, 26.01], [2.04, 5.63, 26.0], [7.02, 5.64, 27.36], [0.13, 2.72, 27.36], [3.56, 8.35, 27.26], [3.57, 4.18, 27.46], [2.17, 2.58, 28.85], [4.99, 5.76, 28.85], [0.86, 0.36, 56.89], [6.82, 2.45, 55.14], [5.64, 0.36, 53.08], [0.89, 0.36, 51.38], [6.84, 2.44, 49.65], [2.09, 2.45, 47.59], [0.91, 0.36, 45.84], [6.83, 2.44, 42.79], [5.64, 0.36, 41.04], [0.89, 0.36, 38.98], [6.84, 2.44, 37.25], [2.09, 2.46, 35.57], [0.91, 0.35, 33.47], [6.85, 2.46, 31.72], [0.86, 4.53, 56.89], [6.82, 6.62, 55.14], [5.64, 4.53, 53.08], [0.89, 4.53, 51.38], [6.84, 6.62, 49.65], [2.09, 6.62, 47.59], [0.91, 4.53, 45.84], [6.83, 6.62, 42.79], [5.64, 4.53, 41.04], [0.89, 4.53, 38.98], [6.84, 6.62, 37.25], [2.1, 6.63, 35.54], [0.92, 4.52, 33.49], [6.91, 6.64, 31.74], [4.43, 2.44, 56.89], [3.25, 4.54, 55.14], [2.07, 2.45, 53.08], [4.46, 2.44, 51.38], [3.27, 4.53, 49.65], [5.66, 4.54, 47.59], [4.48, 2.44, 45.84], [3.26, 4.53, 42.79], [2.07, 2.45, 41.04], [4.46, 2.45, 38.98], [3.27, 4.53, 37.25], [5.65, 4.52, 35.57], [4.5, 2.44, 33.49], [3.29, 4.55, 31.78], [4.43, 6.62, 56.89], [3.25, 0.36, 55.14], [2.07, 6.62, 53.08], [4.46, 6.62, 51.38], [3.27, 0.36, 49.65], [5.66, 0.36, 47.59], [4.48, 6.62, 45.84], [3.26, 0.36, 42.79], [2.07, 6.62, 41.04], [4.46, 6.62, 38.98], [3.27, 0.36, 37.25], [5.68, 0.37, 35.55], [4.49, 6.61, 33.48], [3.33, 0.32, 31.72]], "relaxed_positions_A": [[1.4, 6.73, 7.12], [5.75, 1.61, 7.11], [3.74, 1.45, 8.65], [3.41, 6.89, 8.65], [0.0, 4.17, 8.76], [0.0, 0.0, 8.48], [5.6, 6.92, 9.98], [1.55, 1.43, 9.97], [5.04, 2.71, 10.93], [2.1, 5.64, 10.93], [0.0, 5.67, 12.39], [0.0, 2.68, 12.39], [3.57, 0.0, 12.39], [3.57, 4.17, 12.39], [2.1, 2.72, 13.87], [5.03, 5.63, 13.87], [1.46, 6.9, 14.65], [5.67, 1.45, 14.65], [3.57, 1.49, 16.13], [3.57, 6.86, 16.13], [0.0, 4.17, 16.13], [0.0, 0.0, 16.13], [5.67, 6.9, 17.61], [1.46, 1.45, 17.61], [5.03, 2.72, 18.39], [2.1, 5.63, 18.39], [0.0, 5.67, 19.87], [0.0, 2.68, 19.87], [3.57, 0.0, 19.87], [3.57, 4.17, 19.87], [2.1, 2.72, 21.35], [5.03, 5.63, 21.35], [1.46, 6.9, 22.13], [5.67, 1.45, 22.13], [3.6, 1.49, 23.63], [3.54, 6.86, 23.62], [7.14, 4.17, 23.62], [0.0, 0.0, 23.6], [5.66, 6.91, 25.06], [1.49, 1.44, 25.07], [5.11, 2.71, 26.02], [2.04, 5.63, 26.01], [7.02, 5.63, 27.34], [0.13, 2.73, 27.36], [3.57, 8.35, 27.32], [3.57, 4.17, 27.48], [2.16, 2.6, 28.86], [5.01, 5.74, 28.86], [0.85, 0.36, 56.89], [6.81, 2.45, 55.15], [5.62, 0.36, 53.08], [0.88, 0.36, 51.39], [6.83, 2.45, 49.66], [2.08, 2.45, 47.59], [0.9, 0.36, 45.85], [6.82, 2.45, 42.79], [5.63, 0.36, 41.04], [0.88, 0.36, 38.98], [6.83, 2.45, 37.25], [2.08, 2.46, 35.54], [0.91, 0.36, 33.46], [6.85, 2.46, 31.71], [0.85, 4.54, 56.89], [6.81, 6.63, 55.15], [5.62, 4.54, 53.08], [0.88, 4.54, 51.39], [6.83, 6.62, 49.66], [2.08, 6.63, 47.59], [0.9, 4.54, 45.85], [6.82, 6.62, 42.79], [5.63, 4.54, 41.04], [0.88, 4.54, 38.98], [6.83, 6.62, 37.25], [2.08, 6.63, 35.51], [0.93, 4.52, 33.5], [6.9, 6.63, 31.73], [4.42, 2.45, 56.89], [3.24, 4.54, 55.15], [2.06, 2.45, 53.08], [4.45, 2.45, 51.39], [3.26, 4.54, 49.66], [5.65, 4.54, 47.59], [4.46, 2.45, 45.85], [3.25, 4.54, 42.79], [2.06, 2.45, 41.04], [4.45, 2.45, 38.98], [3.26, 4.54, 37.25], [5.64, 4.53, 35.53], [4.5, 2.44, 33.49], [3.29, 4.54, 31.77], [4.42, 6.62, 56.89], [3.24, 0.36, 55.15], [2.06, 6.63, 53.08], [4.45, 6.62, 51.39], [3.26, 0.36, 49.66], [5.65, 0.36, 47.59], [4.46, 6.62, 45.85], [3.25, 0.36, 42.79], [2.06, 6.62, 41.04], [4.45, 6.62, 38.98], [3.26, 0.36, 37.25], [5.67, 0.37, 35.53], [4.49, 6.61, 33.47], [3.32, 0.33, 31.7]], "largest_force_eV_per_A": 0.027}, "notes_on_the_results": {"warnings": ["Spin–orbit coupling may close or invert GeSb₂Te₄'s gap, so its edges may be out by a few tenths of an eV.", "The comparison with measurements had no search of the whole zone, and took every spin–orbit shift from r²SCAN, so it doesn't test how the edges of GeSb₂Te₄ are found here."]}, "run_times": ["structure search with the learned potential PET-MAD and D3 (104 atoms): 215 s on 16 vCPUs (AMD EPYC).", "r²SCAN+rVV10 potentials and edges of a bulk crystal in our DFT code, 2 runs (7 to 8 atoms): 8 to 18 s each on 16 vCPUs (AMD EPYC, Intel Xeon).", "HSE06 band edges of a bulk crystal in our DFT code, 2 runs (7 to 8 atoms): 16 to 31 s each on 16 vCPUs (AMD EPYC).", "r²SCAN+rVV10 relaxation of a slab in our DFT code, 3 runs (48 to 104 atoms): 67 to 207 s each on 16 vCPUs (AMD EPYC, Intel Xeon).", "r²SCAN+rVV10 single point of a slab in our DFT code, 3 runs (48 to 104 atoms): 69 to 321 s each on 16 vCPUs (AMD EPYC, Intel Xeon).", "HSE06 band edges of Ag₂BaSnSe₄, at listed points and over the zone, in our DFT code (8 atoms): 20 s on 16 vCPUs (AMD EPYC).", "HSE06 band edges of GeSb₂Te₄, at listed points and over the zone, in our DFT code (7 atoms): 35 s on 16 vCPUs (Intel Xeon).", "HSE06 band edges of GeSb₂Te₄ over the zone, without and with spin–orbit coupling, each started from r²SCAN, in our DFT code (7 atoms): 131 s on 16 vCPUs (Intel Xeon)."]}